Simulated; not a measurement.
{"property": "ideal strength in uniaxial strain", "host": "CoAl", "host_structure": "B2", "load": "uniaxial strain normal to (1 1 0)", "series": ["Ideal strengths of B2 CoAl", "The ideal strength of B2 crystals in uniaxial strain normal to (1 1 0)"], "definition": "The crystal is stretched along z, the normal to (1 1 0), with that plane's lattice held, as in a film on a rigid substrate. Its atoms relax, and its planes may slide. The x axis is along [0 0 1]. The ideal strength is the first peak of the true stress against the engineering strain, along a path that keeps the cell's periodicity and the symmetry that the load leaves. It is an upper bound for a crystal with no defects, and real ones usually fail far below it.", "method": "r²SCAN, PBEsol and RPBE each relaxed the crystal and followed its own path, in VASP 6.6.1 (a patched build), in a cell of 2 atoms with 6,750 k-points and Methfessel–Paxton smearing of 0.2 eV. All values are from plane waves to 600 eV and the PAW datasets Co_sv_GW and Al. Stresses were corrected for the basis's Pulay stress. An optimiser of ours relaxed whatever the load's symmetry leaves free, until what was left should change the stress by about 1% or 0.02 GPa, though a point, even the peak, can be some 6% high where the crystal is about to give way. A fall of under 2% or 0.12 GPa isn't counted as a peak. The peak is the highest calculated point, so its strain can be off by half a step, and its stress can be about 2% low. The runs had no spin. r²SCAN's path was tested near its highest stress, and further back if it was unstable there. The test took the phonons by finite displacements (Phonopy), at the 16 wavevectors of a supercell of 32 atoms with 192 k-points, and long waves in every direction from the elastic constants under that stress. It misses instabilities at other wavevectors, and any that has healed by that strain. Wavevectors are in the conventional cell's reciprocal vectors. There is no spin–orbit coupling, zero-point motion or temperature.", "known_errors": "Values of this sort haven't been checked against measurements. In a sample of cases, a finer k-mesh with less smearing moved most peaks by under 1%, but several metals' by up to 7%. Where a curve pauses, the mesh can also decide whether that pause counts as the first peak, and so change the value severalfold. Single points in a second code, our DFT code, on the same structures gave most peak stresses within 2%, and all over 1 GPa within 6%. A metal's first slope is less certain than its peak. ", "doubts": ["Some of these results are doubtful; see the notes after them."], "peak_stress_GPa": {"r2SCAN": 39.7, "PBEsol": 37.4, "RPBE": 32.1}, "agreement": "The methods span 7.6 GPa, or 21% of their mean size.", "strain_at_the_peak_percent": {"r2SCAN": 24.0, "PBEsol": 24.0, "RPBE": 24.0}, "how_the_path_ends": {"r2SCAN, PBEsol and RPBE": "The stress passes through a smooth peak."}, "earlier_instability": "In r²SCAN the path becomes unstable at about 14.3% strain and 34.7 GPa, which is 87% of its highest stress, by a long elastic wave that runs along about (0, -1, 0) in x, y and z and moves the atoms along (0, 0, 1). Beyond that the crystal would leave this path. It may fail there, or turn into a less symmetric form that carries more, which wasn't followed.", "peak_stress_over_modulus_under_this_load_r2SCAN": 0.099, "unstrained_crystal": {"space_group": "Pm-3m (221)", "conventional_cell_to_which_the_indices_refer": {"r2SCAN": {"a_ang": 2.82}, "PBEsol": {"a_ang": 2.824}, "RPBE": {"a_ang": 2.873}}, "modulus_under_this_load_from_the_elastic_constants_r2SCAN_GPa": 402, "the_same_from_a_parabola_through_the_path's_first_three_points_r2SCAN_GPa": 400, "structure_r2SCAN": {"cell_ang": [[0.0, 1.994, 1.994], [0.0, -1.994, 1.994], [2.82, 0.0, 0.0]], "atoms_ang": ["Co 0.000 0.000 0.000", "Al 1.410 0.000 1.994"]}}, "path_r2SCAN": {"columns": ["strain_percent", "stress_GPa", "energy_meV_per_atom", "volume_change_percent", "the_Co–Al_bond_that_stretches_most_ang"], "rows": ["0.0 | 0.0 | 0.0 | 0.0 | 2.442", "1.2 | 4.63 | 1.8 | 1.2 | 2.462", "3.0 | 11.0 | 11.5 | 3.0 | 2.491", "6.0 | 19.8 | 43.9 | 6.0 | 2.541", "9.0 | 26.7 | 92.7 | 9.0 | 2.591", "12.0 | 31.9 | 154.2 | 12.0 | 2.641", "15.0 | 35.6 | 224.9 | 15.0 | 2.692", "18.0 | 38.0 | 302.0 | 18.0 | 2.743", "21.0 | 39.3 | 382.9 | 21.0 | 2.794", "24.0 | 39.7 | 465.4 | 24.0 | 2.846", "27.0 | 39.4 | 548.1 | 27.0 | 2.898", "30.0 | 38.6 | 629.6 | 30.0 | 2.951"]}, "tests_of_stability_r2SCAN": {"columns": ["strain_percent", "lowest_phonon", "stiffness_of_the_softest_long_wave_GPa"], "rows": ["12.0 | 3.69 THz at q = (0.25, -0.25, 0.25) | 11.1", "15.0 | 3.10 THz at q = (0.25, -0.25, 0.25) | -3.3", "18.0 | 2.44 THz at q = (0.25, -0.25, 0.25) | -13.6", "21.0 | 0.97 THz at Γ | -20.3"]}, "path_PBEsol_strain_percent_and_stress_GPa": "0.0 -0.01; 1.2 4.31; 3.0 10.2; 6.0 18.4; 9.0 24.8; 12.0 29.6; 15.0 33.1; 18.0 35.5; 21.0 36.9; 24.0 37.4; 27.0 37.4; 30.0 36.8; 33.0 35.6", "path_RPBE_strain_percent_and_stress_GPa": "0.0 0.05; 1.2 3.81; 3.0 8.95; 6.0 16.1; 9.0 21.7; 12.0 25.8; 15.0 28.8; 18.0 30.7; 21.0 31.7; 24.0 32.1; 27.0 31.9; 30.0 31.2", "at_the_highest_stress_r2SCAN": {"space_group": "Cmmm (65)", "stresses_xx_yy_zz_yz_xz_xy_GPa_tension_positive": [11.5, 9.12, 39.7, 0.0, 0.0, 0.0], "bonds_in_the_cell_with_their_lengths_unstrained_and_here_ang": ["4 Co–Al: 2.44 to 2.85", "2 Co–Co: 2.82 to 3.18", "2 Al–Al: 2.82 to 3.18", "4 Co–Al: 2.44 to 2.44", "1 Co–Co: 2.82 to 2.82", "1 Al–Al: 2.82 to 2.82"], "structure": {"cell_ang": [[0.0, 1.994, 2.472], [0.0, -1.994, 2.472], [2.82, 0.0, 0.0]], "atoms_ang": ["Co 0.000 0.000 0.000", "Al 1.410 0.000 2.472"]}}, "notes_on_the_results": {"doubts": ["At the highest stress, r²SCAN has a state with moments of up to 0.7 μB that is 33.9 meV an atom lower. On the same structure its stress is about 36.9 GPa, against 39.7 without spin.", "That order isn't included."]}, "run_times": ["r²SCAN relaxation of the crystal, in VASP (2 atoms): 185 s on 16 vCPUs (Intel Xeon).", "r²SCAN relaxations along the path, in VASP (2 atoms): 796 s on 16 vCPUs (AMD EPYC).", "r²SCAN single point at the peak, and a trial of moments, in VASP (2 atoms): 275 s on 16 vCPUs (AMD EPYC).", "r²SCAN phonons and stiffness of the unstrained crystal, in VASP (32 atoms): 1,684 s on 32 vCPUs (AMD EPYC).", "r²SCAN phonons and stiffness of the strained crystal, in VASP, 4 runs (32 atoms): 6,218 to 9,091 s each on 32 vCPUs (AMD EPYC).", "PBEsol relaxation of the crystal, in VASP (2 atoms): 27 s on 16 vCPUs (Intel Xeon).", "PBEsol relaxations along the path, in VASP (2 atoms): 314 s on 16 vCPUs (AMD EPYC).", "RPBE relaxation of the crystal, in VASP (2 atoms): 32 s on 16 vCPUs (Intel Xeon).", "RPBE relaxations along the path, in VASP (2 atoms): 680 s on 16 vCPUs (AMD EPYC)."]}